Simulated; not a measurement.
{"material": "Im-3m Ta(110) on I-42d CuGaS₂(101)", "family": "metals on semiconductors and insulators", "design": {"substrate": "CuGaS2", "film": "Ta", "fit": 1}, "method": "One abrupt interface between two stoichiometric slabs in vacuum, at 0 K, with the film strained to the substrate. Indices are on the axes of each space group's standard setting. Each crystal was relaxed beforehand in r²SCAN+rVV10 in VASP. The learned potential PET-MAD ranked its faces and endings, and with D3 chose the arrangement, and but for magnetic metals and some other magnets set the film's thinning and inner displacements and each slab's far face, which DFT holds as they are. r²SCAN+rVV10 in our DFT code (PAW, 480 eV, dipole correction) relaxed up to 6 Å on each side of the interface, and the same atoms of each slab alone, for up to three pairs of endings. The values are those of the pair with the highest work of separation less the cost of its two cuts, which is the potential's less what the bare slabs gain in DFT. Band edges are those of the unstrained bulk crystals in HSE06, plus any spin–orbit shift from r²SCAN in VASP, lined up by the atoms' potentials in each slab's middle, and followed to the interface along any field there.", "check_against_measurements": {"summary": "The barriers were compared with published measurements on 249 pairs, whatever face was measured and with a pair's two barriers related by its measured gap, and were 0.45 eV off for electrons and 0.53 for holes (root mean square), with the largest misses on wide gaps. Their differences between two substrates under one metal beat predicting none, though for electrons only narrowly without the gaps of over 5 eV, but those between two metals on one substrate didn't: they were 0.44 eV off against 0.38, though 70% of those measured at 0.2 eV or more had the right sign. The works were compared with those of 62 pairs, mostly from liquid drops on ceramics or glass and then raised by 28% (the median by which the solid metals' calculated surface energies exceed their liquids' measured surface tensions), and were 0.76 J/m² too high on average, most of all on nitrides, SiC and diamond, and their differences were worse than predicting none (1.04 against 0.54 J/m²). The dipole is unchecked. Where two metals' barriers were calculated to differ by 0.65 eV or more, the measured difference was typically a third of that, so a ranking of metals is the calculation's, and may not hold in real contacts. The 25 electron barriers that were calculated at 0.6 eV or less, with 1.5 eV or more for holes, were 0.5 eV too low on average. About a fifth of the library was added after this comparison: most of its magnets, ordered alloys and semimetals, every crystal of over 24 atoms, and those with Pr, Nd or a noble gas. Eleven electron barriers with those metals, seven of them Cr's, were then 0.77 eV off, or 0.43 without Cr on BN, which was 2.2 eV too low. Three more were stopped unfinished.", "properties": {"electron barrier": {"bar": "missed, with an error in a change of substrate of 0.63 eV, against a bar of 0.40 and 1.31 for predicting no change", "least_change_taken_as_resolved": "0.65 eV"}, "hole barrier": {"bar": "missed, with an error in a change of substrate of 0.80 eV, against a bar of 0.40 and 1.71 for predicting no change", "least_change_taken_as_resolved": "0.8 eV"}}, "failed": {"a barrier's change between two metals on one substrate": "an error of 0.44 eV, against a bar of 0.40 and 0.38 for predicting no change", "work of separation": "an error in a change of 1.04 J/m², against a bar of 0.45 and 0.54 for predicting no change"}}, "known_limit": "Against measurements of liquid metals on crystals with a gap, this method's works of separation did worse than predicting no change. They are those of ideal, clean faces, and can be many times the measured ones, above all on diamond, SiC and nitrides. Our DFT code often warns that a k-mesh, which is shifted off Γ, lacks the crystal's symmetry. For 107 bulk crystals with that warning, the HSE06 gaps were within 0.1 eV of VASP's. Its effect on the slabs is untested.", "warnings": ["Nothing tests how far the two crystals would react in time, or whether this interface could be grown. Other faces, endings or oxygen contents can give very different values."], "caution": "Some of these results are doubtful; see the notes after them.", "substrate": {"formula": "CuGaS2", "space_group": "I-42d", "lattice_lengths_A": [5.306, 5.306, 10.462], "face": "(101)", "cells_in_the_ending": 1, "outer_planes_before_relaxing": "S, Ga at 0.6 Å, S at 1.2 Å, Ga at 1.8 Å", "on_the_relaxed_bare_face": "each element's outermost atom lies at a depth of 0.0 Å for S, 1.1 Å for Ga and 2.9 Å for Cu", "hse06_gap_eV": 2.18, "r2scan_rvv10_gap_without_spin_orbit_coupling_eV": 1.28, "spin_orbit_coupling_included": true, "bare_ionisation_energy_eV": 6.1, "bare_electron_affinity_eV": 3.92}, "film": {"formula": "Ta", "space_group": "Im-3m", "lattice_lengths_A": [3.294, 3.294, 3.294], "face": "(110)", "cells_in_the_ending": 1, "outer_planes_before_relaxing": "Ta, Ta at 2.3 Å", "note": "The lattice lengths are the unstrained crystal's, and the bare levels the strained film's.", "bare_work_function_eV": 4.96}, "fit": "12 cells of Ta(110) on 3 of CuGaS₂(101), with [2-21] along [1-3-1], in 93.4 Å² and 180 atoms; the film is strained by +2.8% and −1.4% in the plane and −0.6% along its normal", "values": {"electron_barrier_eV": 1.14, "hole_barrier_eV": 1.05, "work_of_separation_J_per_m2": 2.89, "shortest_distance_across_A": 2.39, "interface_dipole_eV": -0.1}, "standard_errors": {}, "definitions": {"electron_barrier_eV": "The substrate's conduction edge less the Fermi level.", "hole_barrier_eV": "The Fermi level less the substrate's valence edge.", "work_of_separation_J_per_m2": "The energy to part the interface into two relaxed slabs, with the film still strained.", "shortest_distance_across_A": "The shortest distance between an atom of the substrate and one of the film.", "interface_dipole_eV": "How far joining raises the film's levels against the substrate's, from where a common vacuum level puts them."}, "search": ["the learned potential PET-MAD, with D3's dispersion, relaxed 32 placings of 2 pairs of endings, and has a work of separation of 2.91 J/m² for this one", "CuGaS₂ ends, before relaxing and in one cell of its face, in S, Ga at 0.6 Å, S at 1.2 Å, Ga at 1.8 Å"], "other_endings": ["in the same DFT with CuGaS₂ ending in Cu, S at 0.6 Å, Cu at 1.2 Å, S at 1.8 Å, which ranks 0.40 J/m² behind: electron barrier 0.60 eV, hole barrier 1.59 eV, dipole +0.63 eV and work of separation 2.49 J/m², with a bare ionisation energy of 5.91 eV for CuGaS₂ and Ta–S nearest across (its joined cell's furthest atom, of Cu, moved 1.55 Å; less sure, for a rearranged joined cell and the start of a reaction or of mixing)"], "bonding": "shortest distance across 2.39 Å (Ta–S, the film's atom first); contacts within 1.17 times their covalent radii and 0.7 Å of both atoms' shortest: Ta–S 21.4 per nm² at 2.39–2.88 Å, Ta–Ga 10.7 per nm² at 2.63–3.11 Å", "structure": {"cell_A": [[7.958, 5.865, 0.0], [-7.958, 5.865, 0.0], [0.0, 0.0, 48.0]], "symbols": "Cu S Cu S Ga S Ga S Cu S Cu S Ga S Ga S Cu S Cu S Ga S Ga S Cu S Cu S Ga S Ga S Cu S Cu S Ga S Ga S Cu S Cu S Ga S Ga S Cu S Cu S Ga S Ga S Cu S Cu S Ga S Ga S Cu S Cu S Ga S Ga S Cu S Cu S Ga S Ga S Cu S Cu S Ga S Ga S Cu S Cu S Ga S Ga S Cu S Cu S Ga S Ga S Cu S Cu S Ga S Ga S Cu S Cu S Ga S Ga S Ta Ta Ta Ta Ta Ta Ta Ta Ta Ta Ta Ta Ta Ta Ta Ta Ta Ta Ta Ta Ta Ta Ta Ta Ta Ta Ta Ta Ta Ta Ta Ta Ta Ta Ta Ta Ta Ta Ta Ta Ta Ta Ta Ta Ta Ta Ta Ta Ta Ta Ta Ta Ta Ta Ta Ta Ta Ta Ta Ta", "substrate_atoms": 120, "positions_from_the_learned_potential_A": [[-0.07, 0.27, 7.82], [1.01, 7.43, 7.27], [2.35, 8.72, 8.48], [-6.54, 4.95, 8.78], [0.09, 6.82, 9.23], [-1.29, 8.55, 9.93], [-0.01, 10.35, 10.52], [1.32, 6.25, 11.11], [2.65, 8.0, 11.68], [1.33, 9.76, 12.28], [-5.31, 5.66, 12.88], [-1.33, 7.43, 13.46], [-0.0, 9.2, 14.06], [-3.98, 5.1, 14.65], [2.65, 6.86, 15.24], [1.33, 8.63, 15.83], [-5.31, 4.53, 16.42], [-1.32, 6.3, 17.02], [-0.0, 8.06, 17.61], [-3.98, 3.96, 18.2], [-0.0, 11.6, 18.79], [1.32, 7.5, 19.38], [2.65, 9.26, 19.97], [-6.63, 5.17, 20.57], [-0.0, 6.93, 21.16], [-1.32, 8.7, 21.75], [-0.0, 10.46, 22.34], [1.33, 6.36, 22.93], [2.65, 8.13, 23.52], [1.32, 9.9, 24.11], [-5.32, 5.82, 24.69], [-1.4, 7.48, 25.35], [-0.03, 9.22, 25.84], [-4.08, 5.28, 26.53], [2.94, 6.65, 27.35], [1.36, 8.57, 27.56], [-5.58, 4.66, 28.15], [-2.31, 7.06, 29.79], [0.73, 8.47, 29.72], [-4.01, 4.17, 29.75], [2.58, 6.13, 7.82], [-4.3, 7.43, 7.27], [-2.96, 8.72, 8.48], [4.07, 4.95, 8.78], [-5.22, 6.82, 9.23], [1.36, 2.68, 9.93], [2.65, 4.49, 10.52], [-3.99, 6.25, 11.11], [-2.65, 8.0, 11.68], [3.98, 3.9, 12.28], [5.31, 5.66, 12.88], [1.33, 1.56, 13.46], [2.65, 3.33, 14.06], [6.63, 5.1, 14.65], [-2.65, 6.86, 15.24], [-3.98, 8.63, 15.83], [5.31, 4.53, 16.42], [-6.63, 6.3, 17.02], [2.65, 2.2, 17.61], [-1.33, 9.83, 18.2], [2.65, 5.73, 18.79], [-3.98, 7.5, 19.38], [-2.65, 9.26, 19.97], [3.98, 5.17, 20.57], [-5.31, 6.93, 21.16], [1.33, 2.83, 21.75], [2.65, 4.6, 22.34], [-3.98, 6.36, 22.93], [-2.65, 8.13, 23.52], [3.98, 4.03, 24.11], [5.36, 5.8, 24.7], [1.28, 1.65, 25.33], [2.55, 3.46, 25.82], [6.7, 5.16, 26.43], [-2.48, 6.79, 27.44], [-3.97, 8.69, 27.45], [4.74, 5.09, 27.73], [-6.77, 6.37, 29.4], [2.98, 3.03, 29.43], [6.02, 4.66, 29.89], [-2.73, 6.13, 7.82], [-1.65, 1.56, 7.27], [-0.3, 2.85, 8.48], [-1.23, 4.95, 8.78], [5.39, 6.82, 9.23], [4.01, 8.55, 9.93], [-2.66, 4.49, 10.52], [6.62, 6.25, 11.11], [0.0, 2.14, 11.68], [-1.32, 3.9, 12.28], [-0.0, 5.66, 12.88], [3.98, 7.43, 13.46], [-2.65, 3.33, 14.06], [1.32, 5.1, 14.65], [-0.0, 1.0, 15.24], [-1.33, 2.77, 15.83], [-0.0, 4.53, 16.42], [3.98, 6.3, 17.02], [-2.65, 2.2, 17.61], [1.33, 3.96, 18.2], [-2.65, 5.73, 18.79], [-1.33, 1.63, 19.38], [-0.0, 3.4, 19.97], [-1.33, 5.17, 20.57], [5.31, 6.93, 21.16], [3.98, 8.7, 21.75], [-2.65, 4.6, 22.34], [6.63, 6.36, 22.93], [-0.0, 2.27, 23.52], [-1.33, 4.03, 24.11], [0.04, 5.81, 24.7], [3.93, 7.5, 25.33], [-2.83, 3.5, 25.79], [1.29, 5.22, 26.5], [0.07, 0.99, 27.24], [-1.32, 2.8, 27.39], [-0.77, 5.1, 27.69], [3.24, 6.6, 29.97], [-1.61, 2.26, 29.5], [0.17, 4.91, 29.86], [-0.63, 6.55, 40.73], [0.7, 5.57, 38.54], [-0.63, 6.55, 36.19], [0.7, 5.54, 33.84], [-0.61, 6.56, 31.49], [2.03, 7.52, 40.73], [3.35, 6.55, 38.54], [2.03, 7.53, 36.19], [3.36, 6.55, 33.94], [2.0, 7.54, 31.81], [-3.28, 2.64, 40.73], [-1.95, 1.66, 38.54], [-3.28, 2.64, 36.19], [-1.93, 1.66, 33.83], [-3.34, 2.61, 31.52], [-0.63, 3.61, 40.73], [0.7, 2.64, 38.54], [-0.63, 3.62, 36.19], [0.73, 2.62, 33.87], [-0.66, 3.52, 31.7], [2.03, 4.59, 40.73], [3.35, 3.62, 38.54], [2.03, 4.59, 36.19], [3.35, 3.61, 33.84], [2.03, 4.61, 31.45], [4.68, 5.57, 40.73], [6.01, 4.59, 38.54], [4.68, 5.57, 36.19], [6.02, 4.6, 33.91], [4.67, 5.59, 31.67], [-0.63, 0.68, 40.73], [-7.26, 5.57, 38.54], [-0.63, 0.68, 36.19], [-7.25, 5.59, 33.8], [-0.59, 0.63, 31.41], [2.03, 1.66, 40.73], [-4.61, 6.55, 38.54], [2.03, 1.66, 36.19], [-4.62, 6.56, 33.85], [2.06, 1.68, 31.57], [-3.28, 8.5, 40.73], [-1.95, 7.53, 38.54], [-3.28, 8.51, 36.19], [-1.98, 7.53, 33.84], [-3.24, 8.53, 31.52], [-0.63, 9.48, 40.73], [0.7, 8.51, 38.54], [-0.63, 9.48, 36.19], [0.68, 8.53, 33.94], [-0.61, 9.52, 31.69], [-5.93, 4.59, 40.73], [-4.61, 3.62, 38.54], [-5.93, 4.59, 36.19], [-4.6, 3.64, 33.82], [-5.93, 4.61, 31.41], [-3.28, 5.57, 40.73], [-1.95, 4.59, 38.54], [-3.28, 5.57, 36.19], [-1.96, 4.59, 33.88], [-3.27, 5.62, 31.58]], "relaxed_positions_A": [[-0.07, 0.27, 7.82], [1.01, 7.43, 7.27], [2.35, 8.72, 8.48], [-6.54, 4.95, 8.78], [0.09, 6.82, 9.23], [-1.29, 8.55, 9.93], [-0.01, 10.35, 10.52], [1.32, 6.25, 11.11], [2.65, 8.0, 11.68], [1.33, 9.76, 12.28], [-5.31, 5.66, 12.88], [-1.33, 7.43, 13.46], [0.0, 9.2, 14.06], [-3.98, 5.1, 14.65], [2.65, 6.86, 15.24], [1.33, 8.63, 15.83], [-5.31, 4.53, 16.42], [-1.32, 6.3, 17.02], [0.0, 8.06, 17.61], [-3.98, 3.96, 18.2], [0.0, 11.6, 18.79], [1.32, 7.5, 19.38], [2.65, 9.26, 19.97], [-6.63, 5.17, 20.57], [0.0, 6.93, 21.16], [-1.32, 8.7, 21.75], [0.0, 10.46, 22.34], [1.33, 6.36, 22.93], [2.65, 8.13, 23.52], [1.32, 9.9, 24.11], [-5.3, 5.8, 24.7], [-1.39, 7.49, 25.35], [0.0, 9.21, 25.86], [-4.07, 5.3, 26.56], [2.86, 6.74, 27.16], [1.38, 8.6, 27.61], [-5.55, 4.68, 28.22], [-2.31, 7.03, 29.92], [0.7, 8.38, 29.78], [-4.04, 4.14, 29.89], [2.58, 6.13, 7.82], [-4.3, 7.43, 7.27], [-2.96, 8.72, 8.48], [4.07, 4.95, 8.78], [-5.22, 6.82, 9.23], [1.36, 2.68, 9.93], [2.65, 4.49, 10.52], [-3.99, 6.25, 11.11], [-2.65, 8.0, 11.68], [3.98, 3.9, 12.28], [5.31, 5.66, 12.88], [1.33, 1.56, 13.46], [2.65, 3.33, 14.06], [6.63, 5.1, 14.65], [-2.65, 6.86, 15.24], [-3.98, 8.63, 15.83], [5.31, 4.53, 16.42], [-6.63, 6.3, 17.02], [2.65, 2.2, 17.61], [-1.33, 9.83, 18.2], [2.65, 5.73, 18.79], [-3.98, 7.5, 19.38], [-2.65, 9.26, 19.97], [3.98, 5.17, 20.57], [-5.31, 6.93, 21.16], [1.33, 2.83, 21.75], [2.65, 4.6, 22.34], [-3.98, 6.36, 22.93], [-2.65, 8.13, 23.52], [3.98, 4.03, 24.11], [5.35, 5.77, 24.69], [1.36, 1.71, 25.27], [2.64, 3.48, 25.9], [6.65, 5.11, 26.44], [-2.46, 6.85, 27.48], [-3.95, 8.73, 27.59], [4.67, 5.21, 27.81], [-6.68, 6.25, 29.73], [3.01, 3.01, 29.58], [6.1, 4.57, 30.02], [-2.73, 6.13, 7.82], [-1.65, 1.56, 7.27], [-0.3, 2.85, 8.48], [-1.23, 4.95, 8.78], [5.39, 6.82, 9.23], [4.01, 8.55, 9.93], [-2.66, 4.49, 10.52], [6.62, 6.25, 11.11], [0.0, 2.14, 11.68], [-1.32, 3.9, 12.28], [0.0, 5.66, 12.88], [3.98, 7.43, 13.46], [-2.65, 3.33, 14.06], [1.32, 5.1, 14.65], [0.0, 1.0, 15.24], [-1.33, 2.77, 15.83], [0.0, 4.53, 16.42], [3.98, 6.3, 17.02], [-2.65, 2.2, 17.61], [1.33, 3.96, 18.2], [-2.65, 5.73, 18.79], [-1.33, 1.63, 19.38], [0.0, 3.4, 19.97], [-1.33, 5.17, 20.57], [5.31, 6.93, 21.16], [3.98, 8.7, 21.75], [-2.65, 4.6, 22.34], [6.63, 6.36, 22.93], [0.0, 2.27, 23.52], [-1.33, 4.03, 24.11], [0.04, 5.8, 24.7], [3.97, 7.52, 25.28], [-2.82, 3.52, 25.81], [1.28, 5.21, 26.5], [-0.29, 1.18, 26.65], [-1.39, 2.88, 27.51], [-0.73, 5.17, 27.78], [3.22, 6.61, 30.13], [-1.56, 2.19, 29.6], [0.21, 4.87, 29.98], [-0.58, 6.52, 40.86], [0.74, 5.55, 38.67], [-0.58, 6.53, 36.32], [0.74, 5.53, 34.01], [-0.6, 6.5, 31.65], [2.07, 7.5, 40.86], [3.4, 6.53, 38.67], [2.07, 7.5, 36.32], [3.41, 6.51, 34.08], [1.99, 7.55, 31.96], [-3.23, 2.61, 40.86], [-1.91, 1.64, 38.67], [-3.23, 2.62, 36.32], [-1.9, 1.63, 33.98], [-3.31, 2.59, 31.65], [-0.58, 3.59, 40.86], [0.74, 2.62, 38.67], [-0.58, 3.59, 36.32], [0.75, 2.6, 34.04], [-0.63, 3.46, 31.79], [2.07, 4.57, 40.86], [3.4, 3.59, 38.67], [2.07, 4.57, 36.32], [3.38, 3.59, 33.99], [2.05, 4.59, 31.63], [4.72, 5.54, 40.86], [6.05, 4.57, 38.67], [4.72, 5.55, 36.32], [6.04, 4.59, 34.05], [4.7, 5.55, 31.76], [-0.58, 0.66, 40.86], [-7.21, 5.55, 38.67], [-0.58, 0.66, 36.32], [-7.22, 5.57, 33.98], [-0.56, 0.6, 31.55], [2.07, 1.63, 40.86], [-4.56, 6.53, 38.67], [2.07, 1.64, 36.32], [-4.57, 6.54, 34.02], [2.1, 1.7, 31.71], [-3.23, 8.48, 40.86], [-1.91, 7.5, 38.67], [-3.23, 8.48, 36.32], [-1.92, 7.5, 34.01], [-3.19, 8.5, 31.68], [-0.58, 9.46, 40.86], [0.74, 8.48, 38.67], [-0.58, 9.46, 36.32], [0.73, 8.51, 34.12], [-0.52, 9.46, 31.84], [-5.89, 4.57, 40.86], [-4.56, 3.59, 38.67], [-5.89, 4.57, 36.32], [-4.56, 3.62, 34.0], [-5.88, 4.63, 31.6], [-3.23, 5.54, 40.86], [-1.91, 4.57, 38.67], [-3.23, 5.55, 36.32], [-1.91, 4.56, 34.03], [-3.23, 5.58, 31.7]], "largest_force_eV_per_A": 0.041}, "notes_on_the_results": {"warnings": ["The joined cell has rearranged, moving an atom of S in CuGaS₂ by 1.6 Å, and another search could end elsewhere.", "The crystals have begun to react or mix, and the values include that. These atoms have lost at least half of their shortest bonds to their own crystal, and are bonded to the other: 6 S of CuGaS₂ (from Ga to Ta) and 3 Ga of CuGaS₂ (from S to Ta)."]}, "run_times": ["structure search with the learned potential PET-MAD and D3 (180 atoms): 458 s on 16 vCPUs (AMD EPYC).", "r²SCAN+rVV10 potentials and edges of a bulk crystal in our DFT code (8 atoms): 7 s on 16 vCPUs (AMD EPYC).", "HSE06 band edges of a bulk crystal in our DFT code (8 atoms): 11 s on 16 vCPUs (AMD EPYC).", "r²SCAN+rVV10 relaxation of a slab in our DFT code, 5 runs (60 to 180 atoms): 51 to 647 s each on 16 vCPUs (AMD EPYC, Intel Xeon).", "r²SCAN+rVV10 single point of a slab in our DFT code, 2 runs (180 atoms): 429 to 515 s each on 60 vCPUs (Intel Xeon).", "r²SCAN+rVV10 single point of a slab in our DFT code, 3 runs (60 to 120 atoms): 82 to 432 s each on 16 vCPUs (Intel Xeon)."]}